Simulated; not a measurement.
{"material": "Pbam PbZrO₃(001) on P6₃/mmc AgAlO₂(10-10)", "family": "junctions of semiconductors and insulators", "design": {"substrate": "AgAlO2", "film": "PbZrO3", "fit": 1}, "method": "One abrupt interface between two stoichiometric slabs in vacuum, at 0 K, with the film strained to the substrate. Indices are on the axes of each space group's standard setting. Each crystal was relaxed beforehand in r²SCAN+rVV10 in VASP. The learned potential PET-MAD ranked its faces and endings, and with D3 chose the arrangement, and but for magnetic metals and some other magnets set the film's thinning and inner displacements and each slab's far face, which DFT holds as they are. r²SCAN+rVV10 in our DFT code (PAW, 480 eV, dipole correction) relaxed up to 6 Å on each side of the interface, and the same atoms of each slab alone, for up to three pairs of endings. The values are those of the pair with the highest work of separation less the cost of its two cuts, which is the potential's less what the bare slabs gain in DFT. Band edges are those of the unstrained bulk crystals in HSE06, plus any spin–orbit shift from r²SCAN in VASP, lined up by the atoms' potentials in each slab's middle, and followed to the interface along any field there.", "check_against_measurements": {"summary": "The valence offsets were compared with published measurements on 103 pairs, whatever face was measured, and the conduction offsets on 40, many of them derived from measured gaps. They were 0.91 and 0.93 eV off (root mean square). Half of the valence offsets were within 0.38 eV, but 19 missed by over 1 eV, and the worst by 3.9 eV. Sorted afterwards, those with a face that is said to be made neutral by a partly filled plane, or with a warning of a field, did no better than predicting no change, and those with a gap of over 6 eV were about 1.2 eV off. The work and the dipole are unchecked. About a fifth of the library was added after this comparison: most of its magnets, ordered alloys and semimetals, every crystal of over 24 atoms, and those with Pr, Nd or a noble gas.", "properties": {"valence offset": {"bar": "missed, with a mean error in a change of 0.92 eV, against a bar of 0.35 and 1.76 for predicting no change", "least_change_taken_as_resolved": "0.95 eV"}, "conduction offset": {"bar": "missed, with a mean error in a change of 0.70 eV, against a bar of 0.35 and 1.42 for predicting no change", "least_change_taken_as_resolved": "0.95 eV"}}}, "warnings": ["Only those faces of PbZrO₃ that have small cells were tried, so it may have one of lower energy.", "Nothing tests how far the two crystals would react in time, or whether this interface could be grown. Other faces, endings or oxygen contents can give very different values."], "substrate": {"formula": "AgAlO2", "space_group": "P6_3/mmc", "lattice_lengths_A": [2.869, 2.869, 12.224], "face": "(10-10)", "cells_in_the_ending": 1, "outer_planes_before_relaxing": "AgO₂, Al₂ at 0.8 Å, AgO₂ at 1.7 Å, AgO₂ at 2.5 Å", "on_the_relaxed_bare_face": "each element's outermost atom lies at a depth of 0.0 Å for Ag, 0.2 Å for O and 1.0 Å for Al", "hse06_gap_eV": 2.88, "r2scan_rvv10_gap_without_spin_orbit_coupling_eV": 1.92, "spin_orbit_coupling_included": true, "bare_ionisation_energy_eV": 6.54, "bare_electron_affinity_eV": 3.67}, "film": {"formula": "PbZrO3", "space_group": "Pbam", "lattice_lengths_A": [5.88, 11.804, 8.193], "face": "(001)", "cells_in_the_ending": 1, "outer_planes_before_relaxing": "Zr₄O₄, O₄ at 0.5 Å, Pb₄O₄ at 2.3 Å", "on_the_relaxed_bare_face": "each element's outermost atom lies at a depth of 0.0 Å for O, 0.4 Å for Zr and 2.1 Å for Pb", "note": "The lattice lengths are the unstrained crystal's, and the bare levels the strained film's.", "hse06_gap_eV": 3.53, "r2scan_rvv10_gap_without_spin_orbit_coupling_eV": 3.12, "spin_orbit_coupling_included": true, "bare_ionisation_energy_eV": 5.77, "bare_electron_affinity_eV": 2.24}, "fit": "1 cell of PbZrO₃(001) on 2 of AgAlO₂(10-10), with [100] along [1-210], in 70.1 Å² and 248 atoms; the film is strained by +3.5% and −2.4% in the plane and −0.5% along its normal", "values": {"valence_offset_eV": 0.74, "conduction_offset_eV": 1.4, "work_of_separation_J_per_m2": 0.92, "shortest_distance_across_A": 2.17, "interface_dipole_eV": -0.03, "alignment": "staggered (type II), with the lower conduction edge in AgAlO₂ and the higher valence edge in PbZrO₃"}, "standard_errors": {"interface_dipole_eV": 0.02}, "definitions": {"valence_offset_eV": "The film's valence edge less the substrate's.", "conduction_offset_eV": "The film's conduction edge less the substrate's.", "work_of_separation_J_per_m2": "The energy to part the interface into two relaxed slabs, with the film still strained.", "shortest_distance_across_A": "The shortest distance between an atom of the substrate and one of the film.", "interface_dipole_eV": "How far joining raises the film's levels against the substrate's, from where a common vacuum level puts them.", "standard_errors": "Rough allowances for tied endings, a field in a slab, charge in r²SCAN's bands or a semimetal's gap on the k-mesh. They aren't statistical, and leave out the method's own error."}, "search": ["the learned potential PET-MAD, with D3's dispersion, relaxed 30 placings of 3 pairs of endings, and has a work of separation of 0.98 J/m² for this one", "AgAlO₂ ends, before relaxing and in one cell of its face, in AgO₂, Al₂ at 0.8 Å, AgO₂ at 1.7 Å, AgO₂ at 2.5 Å", "PbZrO₃ ends, before relaxing and in one cell of its face, in Zr₄O₄, O₄ at 0.5 Å, Pb₄O₄ at 2.3 Å"], "other_endings": ["in the same DFT with PbZrO₃ ending in O₄, Zr₄O₄ at 0.5 Å, Pb₄O₄ at 2.4 Å, which ranks 0.01 J/m² behind: valence offset +0.73 eV, conduction offset +1.39 eV, dipole +0.00 eV and work of separation 0.92 J/m², with a bare ionisation energy of 5.81 eV for PbZrO₃ and Zr–O nearest across (its joined cell's furthest atom, of O, moved 0.83 Å)", "in the same DFT with PbZrO₃ ending in Pb₄O₄, Zr₄O₄ at 1.9 Å, O₄ at 2.3 Å, which ranks 0.46 J/m² behind: valence offset +1.07 eV, conduction offset +1.73 eV, dipole −0.04 eV and work of separation 0.45 J/m², with a bare ionisation energy of 5.43 eV for PbZrO₃ and Pb–O nearest across (its joined cell's furthest atom, of Pb, moved 0.41 Å)", "another pair of endings ties with the first, in this ranking or in the potential's alone, so its values could have come first"], "bonding": "shortest distance across 2.17 Å (Zr–O, the film's atom first); contacts within 1.17 times their covalent radii and 0.7 Å of both atoms' shortest: Zr–O 4.3 per nm² at 2.17–2.49 Å, O–Ag 2.9 per nm² at 2.34–2.37 Å, Zr–Ag 1.4 per nm² at 2.79 Å", "structure": {"cell_A": [[5.738, 0.0, 0.0], [0.0, 12.224, 0.0], [0.0, 0.0, 57.6]], "symbols": "Ag O O Al Al Ag O O Ag O O Al Al Ag O O Ag O O Al Al Ag O O Ag O O Al Al Ag O O Ag O O Al Al Ag O O Ag O O Al Al Ag O O Ag O O Al Al Ag O O Ag O O Al Al Ag O O Ag O O Al Al Ag O O Ag O O Al Al Ag O O Ag O O Al Al Ag O O Ag O O Al Al Ag O O Ag O O Al Al Ag O O Ag O O Al Al Ag O O Ag O O Al Al Ag O O Ag O O Al Al Ag O O Pb Pb Pb Pb O O O O O O O O Zr Zr Zr Zr O O O O Pb Pb Pb Pb O O O O O O O O Zr Zr Zr Zr O O O O Pb Pb Pb Pb O O O O O O O O Zr Zr Zr Zr O O O O Pb Pb Pb Pb O O O O O O O O Zr Zr Zr Zr O O O O Pb Pb Pb Pb O O O O O O O O Zr Zr Zr Zr O O O O Pb Pb Pb Pb O O O O O O O O Zr Zr Zr Zr O O O O", "substrate_atoms": 128, "positions_from_the_learned_potential_A": [[0.0, 3.05, 6.91], [5.74, 0.95, 7.09], [5.74, 5.16, 7.09], [1.43, 0.21, 7.93], [1.43, 5.9, 7.93], [2.87, 9.17, 8.63], [2.87, 11.29, 8.63], [2.87, 7.04, 8.63], [1.43, 3.05, 9.51], [1.43, 0.96, 9.62], [1.43, 5.15, 9.62], [5.74, 12.2, 10.38], [5.74, 6.13, 10.38], [1.44, 9.17, 11.17], [1.43, 11.25, 11.2], [1.43, 7.08, 11.2], [0.0, 3.06, 12.01], [0.0, 0.94, 12.04], [5.74, 5.17, 12.04], [1.43, 0.0, 12.86], [1.43, 6.11, 12.86], [2.87, 9.17, 13.69], [2.87, 11.27, 13.69], [2.87, 7.07, 13.69], [1.43, 3.06, 14.51], [1.43, 0.95, 14.51], [1.43, 5.16, 14.51], [0.0, 0.0, 15.34], [0.0, 6.11, 15.34], [1.43, 9.17, 16.17], [1.43, 11.27, 16.17], [1.43, 7.07, 16.17], [0.0, 3.06, 17.0], [0.0, 0.95, 17.0], [0.0, 5.16, 17.0], [1.43, 0.0, 17.83], [1.43, 6.11, 17.83], [2.87, 9.17, 18.66], [2.87, 11.27, 18.66], [2.87, 7.07, 18.66], [1.43, 3.06, 19.48], [1.43, 0.95, 19.48], [1.43, 5.16, 19.48], [0.0, 0.0, 20.31], [0.0, 6.11, 20.31], [1.44, 9.18, 21.14], [1.43, 11.29, 21.17], [1.44, 7.07, 21.12], [0.0, 3.08, 22.02], [5.72, 0.97, 21.97], [0.01, 5.17, 21.98], [1.43, 0.08, 22.79], [1.44, 6.14, 22.76], [2.85, 9.24, 23.64], [2.85, 11.33, 23.67], [2.87, 7.14, 23.55], [1.44, 3.16, 24.6], [1.43, 1.08, 24.38], [1.44, 5.26, 24.52], [5.73, 0.05, 25.27], [0.01, 6.33, 25.19], [1.46, 9.68, 26.33], [1.43, 12.04, 26.4], [1.44, 7.11, 26.09], [2.87, 3.05, 6.91], [2.87, 0.95, 7.09], [2.87, 5.16, 7.09], [4.3, 0.21, 7.93], [4.3, 5.9, 7.93], [0.0, 9.17, 8.63], [5.74, 11.29, 8.63], [5.74, 7.04, 8.63], [4.3, 3.05, 9.51], [4.3, 0.96, 9.62], [4.3, 5.15, 9.62], [2.87, 12.2, 10.38], [2.87, 6.13, 10.38], [4.3, 9.17, 11.17], [4.3, 11.25, 11.2], [4.3, 7.08, 11.2], [2.87, 3.06, 12.01], [2.87, 0.94, 12.04], [2.87, 5.17, 12.04], [4.3, 0.0, 12.86], [4.3, 6.11, 12.86], [5.74, 9.17, 13.69], [5.74, 11.27, 13.69], [5.74, 7.07, 13.69], [4.3, 3.06, 14.51], [4.3, 0.95, 14.51], [4.3, 5.16, 14.51], [2.87, 0.0, 15.34], [2.87, 6.11, 15.34], [4.3, 9.17, 16.17], [4.3, 11.27, 16.17], [4.3, 7.07, 16.17], [2.87, 3.06, 17.0], [2.87, 0.95, 17.0], [2.87, 5.16, 17.0], [4.3, 0.0, 17.83], [4.3, 6.11, 17.83], [5.74, 9.17, 18.66], [5.74, 11.27, 18.66], [5.74, 7.07, 18.66], [4.3, 3.06, 19.48], [4.3, 0.95, 19.48], [4.3, 5.16, 19.48], [2.87, 0.0, 20.31], [2.87, 6.11, 20.31], [4.31, 9.17, 21.14], [4.3, 11.27, 21.17], [4.3, 7.07, 21.13], [2.87, 3.08, 22.02], [2.89, 0.97, 21.97], [2.87, 5.18, 21.98], [4.3, 0.04, 22.8], [4.31, 6.12, 22.76], [0.03, 9.24, 23.64], [0.01, 11.33, 23.68], [0.01, 7.14, 23.54], [4.31, 3.13, 24.6], [4.3, 1.03, 24.57], [4.31, 5.21, 24.47], [2.87, 0.06, 25.27], [2.88, 6.34, 25.2], [4.31, 9.13, 26.01], [4.29, 11.39, 26.18], [4.32, 7.02, 26.04], [1.17, 10.64, 50.68], [4.55, 1.06, 50.68], [4.04, 7.17, 50.69], [1.68, 4.54, 50.67], [1.02, 0.73, 50.6], [4.71, 10.97, 50.6], [3.89, 4.87, 50.6], [1.84, 6.85, 50.6], [0.32, 9.17, 48.92], [5.42, 2.54, 48.93], [2.55, 3.04, 48.93], [3.19, 8.64, 48.92], [1.4, 7.43, 48.65], [4.33, 4.28, 48.65], [1.46, 1.31, 48.65], [4.26, 10.39, 48.65], [5.73, 5.85, 48.61], [2.84, 11.94, 48.61], [5.72, 11.97, 48.11], [2.86, 5.84, 48.11], [1.16, 10.54, 46.59], [4.57, 1.19, 46.58], [4.02, 7.29, 46.59], [1.7, 4.42, 46.58], [1.29, 1.64, 46.6], [4.43, 10.05, 46.59], [4.17, 3.95, 46.59], [1.57, 7.76, 46.6], [5.73, 11.97, 44.96], [2.87, 5.85, 44.96], [5.74, 5.85, 44.75], [2.86, 11.96, 44.75], [4.36, 4.33, 44.55], [1.37, 7.38, 44.55], [4.24, 10.44, 44.55], [1.49, 1.27, 44.55], [5.56, 2.67, 44.27], [0.17, 9.04, 44.26], [3.04, 8.78, 44.27], [2.69, 2.93, 44.27], [1.21, 10.36, 42.51], [4.52, 1.35, 42.51], [4.08, 7.46, 42.52], [1.65, 4.25, 42.51], [1.15, 0.9, 42.51], [4.58, 10.81, 42.51], [4.02, 4.69, 42.51], [1.71, 7.01, 42.51], [0.17, 9.04, 40.76], [5.56, 2.67, 40.76], [2.69, 2.93, 40.76], [3.03, 8.78, 40.76], [1.37, 7.38, 40.47], [4.36, 4.32, 40.47], [1.49, 1.27, 40.47], [4.24, 10.44, 40.47], [5.73, 5.85, 40.28], [2.86, 11.96, 40.28], [5.73, 11.97, 40.07], [2.86, 5.85, 40.07], [1.18, 10.52, 38.44], [4.56, 1.2, 38.44], [4.04, 7.3, 38.44], [1.68, 4.4, 38.44], [1.28, 1.65, 38.44], [4.44, 10.05, 38.44], [4.15, 3.94, 38.44], [1.58, 7.76, 38.44], [5.73, 11.97, 36.81], [2.87, 5.85, 36.81], [5.74, 5.85, 36.6], [2.86, 11.96, 36.59], [4.36, 4.33, 36.4], [1.37, 7.38, 36.4], [4.24, 10.44, 36.4], [1.49, 1.27, 36.4], [5.56, 2.67, 36.12], [0.17, 9.04, 36.11], [3.04, 8.78, 36.11], [2.69, 2.93, 36.12], [1.21, 10.36, 34.36], [4.52, 1.35, 34.36], [4.08, 7.46, 34.36], [1.65, 4.25, 34.36], [1.15, 0.9, 34.36], [4.58, 10.81, 34.36], [4.02, 4.69, 34.36], [1.71, 7.01, 34.36], [0.13, 8.99, 32.66], [5.57, 2.68, 32.66], [2.73, 2.89, 32.67], [2.99, 8.8, 32.67], [1.39, 7.38, 32.31], [4.32, 4.36, 32.32], [1.45, 1.31, 32.31], [4.25, 10.41, 32.33], [0.03, 5.8, 32.14], [2.87, 11.98, 32.1], [5.73, 11.97, 31.92], [2.86, 5.82, 31.93], [1.29, 10.58, 30.23], [4.37, 1.11, 30.36], [4.07, 7.37, 29.91], [1.5, 4.63, 30.22], [1.37, 1.75, 30.27], [4.35, 10.03, 30.33], [4.27, 3.89, 30.26], [1.5, 7.58, 30.25], [5.7, 12.0, 28.83], [2.84, 5.8, 28.51], [5.71, 5.79, 28.44], [2.84, 12.0, 28.84], [4.3, 4.12, 28.34], [1.3, 7.36, 28.22], [4.22, 10.58, 28.4], [1.43, 1.37, 28.31], [5.69, 2.71, 27.83], [0.01, 9.0, 28.1], [2.88, 8.93, 28.15], [2.84, 2.76, 27.84]], "relaxed_positions_A": [[0.0, 3.05, 6.91], [5.74, 0.95, 7.09], [5.74, 5.16, 7.09], [1.43, 0.21, 7.93], [1.43, 5.9, 7.93], [2.87, 9.17, 8.63], [2.87, 11.29, 8.63], [2.87, 7.04, 8.63], [1.43, 3.05, 9.51], [1.43, 0.96, 9.62], [1.43, 5.15, 9.62], [5.74, 12.2, 10.38], [5.74, 6.13, 10.38], [1.44, 9.17, 11.17], [1.43, 11.25, 11.2], [1.43, 7.08, 11.2], [0.0, 3.06, 12.01], [0.0, 0.94, 12.04], [5.74, 5.17, 12.04], [1.43, 0.0, 12.86], [1.43, 6.11, 12.86], [2.87, 9.17, 13.69], [2.87, 11.27, 13.69], [2.87, 7.07, 13.69], [1.43, 3.06, 14.51], [1.43, 0.95, 14.51], [1.43, 5.16, 14.51], [0.0, 0.0, 15.34], [0.0, 6.11, 15.34], [1.43, 9.17, 16.17], [1.43, 11.27, 16.17], [1.43, 7.07, 16.17], [0.0, 3.06, 17.0], [0.0, 0.95, 17.0], [0.0, 5.16, 17.0], [1.43, 0.0, 17.83], [1.43, 6.11, 17.83], [2.87, 9.17, 18.66], [2.87, 11.27, 18.66], [2.87, 7.07, 18.66], [1.43, 3.06, 19.48], [1.43, 0.95, 19.48], [1.43, 5.16, 19.48], [0.0, 0.0, 20.31], [0.0, 6.11, 20.31], [1.43, 9.18, 21.16], [1.43, 11.29, 21.16], [1.44, 7.08, 21.12], [-0.0, 3.08, 22.04], [5.72, 0.97, 21.96], [0.01, 5.18, 21.98], [1.43, 0.09, 22.79], [1.44, 6.14, 22.77], [2.84, 9.24, 23.67], [2.85, 11.34, 23.67], [2.87, 7.14, 23.54], [1.44, 3.16, 24.62], [1.43, 1.09, 24.37], [1.44, 5.26, 24.52], [5.72, 0.06, 25.27], [0.01, 6.34, 25.2], [1.46, 9.75, 26.41], [1.43, 12.04, 26.36], [1.44, 7.12, 26.06], [2.87, 3.05, 6.91], [2.87, 0.95, 7.09], [2.87, 5.16, 7.09], [4.3, 0.21, 7.93], [4.3, 5.9, 7.93], [0.0, 9.17, 8.63], [5.74, 11.29, 8.63], [5.74, 7.04, 8.63], [4.3, 3.05, 9.51], [4.3, 0.96, 9.62], [4.3, 5.15, 9.62], [2.87, 12.2, 10.38], [2.87, 6.13, 10.38], [4.3, 9.17, 11.17], [4.3, 11.25, 11.2], [4.3, 7.08, 11.2], [2.87, 3.06, 12.01], [2.87, 0.94, 12.04], [2.87, 5.17, 12.04], [4.3, 0.0, 12.86], [4.3, 6.11, 12.86], [5.74, 9.17, 13.69], [5.74, 11.27, 13.69], [5.74, 7.07, 13.69], [4.3, 3.06, 14.51], [4.3, 0.95, 14.51], [4.3, 5.16, 14.51], [2.87, 0.0, 15.34], [2.87, 6.11, 15.34], [4.3, 9.17, 16.17], [4.3, 11.27, 16.17], [4.3, 7.07, 16.17], [2.87, 3.06, 17.0], [2.87, 0.95, 17.0], [2.87, 5.16, 17.0], [4.3, 0.0, 17.83], [4.3, 6.11, 17.83], [5.74, 9.17, 18.66], [5.74, 11.27, 18.66], [5.74, 7.07, 18.66], [4.3, 3.06, 19.48], [4.3, 0.95, 19.48], [4.3, 5.16, 19.48], [2.87, 0.0, 20.31], [2.87, 6.11, 20.31], [4.3, 9.17, 21.16], [4.3, 11.27, 21.17], [4.3, 7.07, 21.12], [2.87, 3.08, 22.04], [2.89, 0.98, 21.96], [2.87, 5.18, 21.98], [4.3, 0.05, 22.8], [4.31, 6.13, 22.77], [0.03, 9.24, 23.67], [0.01, 11.34, 23.67], [0.01, 7.13, 23.54], [4.31, 3.14, 24.62], [4.3, 1.05, 24.54], [4.31, 5.21, 24.47], [2.87, 0.06, 25.27], [2.87, 6.35, 25.21], [4.3, 9.12, 26.03], [4.29, 11.41, 26.16], [4.31, 7.02, 26.02], [1.18, 10.64, 50.66], [4.56, 1.05, 50.65], [4.04, 7.17, 50.67], [1.68, 4.53, 50.65], [1.02, 0.72, 50.58], [4.71, 10.97, 50.58], [3.89, 4.87, 50.58], [1.84, 6.84, 50.58], [0.32, 9.17, 48.9], [5.42, 2.54, 48.9], [2.55, 3.04, 48.91], [3.19, 8.63, 48.9], [1.4, 7.42, 48.63], [4.33, 4.28, 48.63], [1.46, 1.31, 48.63], [4.27, 10.39, 48.63], [5.73, 5.85, 48.59], [2.84, 11.94, 48.59], [5.72, 11.97, 48.08], [2.86, 5.84, 48.08], [1.16, 10.53, 46.57], [4.57, 1.18, 46.56], [4.03, 7.29, 46.57], [1.7, 4.42, 46.56], [1.29, 1.64, 46.57], [4.43, 10.05, 46.57], [4.17, 3.94, 46.57], [1.57, 7.76, 46.57], [5.73, 11.96, 44.94], [2.87, 5.85, 44.94], [5.74, 5.85, 44.73], [2.86, 11.96, 44.72], [4.36, 4.32, 44.53], [1.37, 7.38, 44.53], [4.24, 10.43, 44.53], [1.49, 1.26, 44.53], [5.56, 2.66, 44.25], [0.17, 9.03, 44.24], [3.04, 8.77, 44.24], [2.69, 2.93, 44.25], [1.21, 10.35, 42.49], [4.52, 1.34, 42.49], [4.08, 7.46, 42.49], [1.65, 4.24, 42.49], [1.15, 0.9, 42.49], [4.58, 10.8, 42.49], [4.02, 4.69, 42.49], [1.71, 7.0, 42.49], [0.17, 9.03, 40.74], [5.57, 2.67, 40.73], [2.7, 2.92, 40.74], [3.04, 8.78, 40.74], [1.37, 7.38, 40.45], [4.36, 4.32, 40.45], [1.49, 1.27, 40.45], [4.24, 10.43, 40.45], [5.74, 5.85, 40.26], [2.86, 11.95, 40.25], [5.73, 11.96, 40.04], [2.87, 5.85, 40.04], [1.18, 10.52, 38.42], [4.56, 1.19, 38.41], [4.05, 7.29, 38.41], [1.69, 4.4, 38.41], [1.28, 1.65, 38.41], [4.45, 10.05, 38.41], [4.15, 3.94, 38.41], [1.58, 7.76, 38.41], [5.73, 11.96, 36.78], [2.87, 5.85, 36.78], [5.74, 5.85, 36.57], [2.86, 11.96, 36.57], [4.36, 4.32, 36.38], [1.37, 7.38, 36.38], [4.24, 10.43, 36.38], [1.49, 1.26, 36.38], [5.56, 2.66, 36.09], [0.17, 9.03, 36.09], [3.04, 8.77, 36.09], [2.69, 2.93, 36.09], [1.21, 10.35, 34.34], [4.52, 1.34, 34.34], [4.08, 7.46, 34.34], [1.65, 4.24, 34.34], [1.15, 0.9, 34.34], [4.58, 10.8, 34.34], [4.02, 4.69, 34.34], [1.71, 7.0, 34.34], [0.14, 8.99, 32.62], [5.56, 2.67, 32.61], [2.71, 2.9, 32.62], [2.99, 8.79, 32.62], [1.39, 7.37, 32.3], [4.33, 4.35, 32.31], [1.45, 1.3, 32.3], [4.25, 10.41, 32.33], [0.05, 5.78, 32.09], [2.87, 11.98, 32.06], [5.74, 11.96, 31.89], [2.88, 5.82, 31.88], [1.29, 10.57, 30.24], [4.38, 1.11, 30.36], [4.06, 7.34, 29.92], [1.52, 4.59, 30.24], [1.36, 1.77, 30.25], [4.35, 10.02, 30.31], [4.26, 3.88, 30.22], [1.51, 7.57, 30.23], [5.71, 11.99, 28.8], [2.85, 5.78, 28.47], [5.7, 5.76, 28.38], [2.83, 12.0, 28.81], [4.3, 4.11, 28.3], [1.3, 7.33, 28.21], [4.23, 10.58, 28.41], [1.43, 1.37, 28.3], [5.69, 2.69, 27.76], [0.0, 8.98, 28.07], [2.88, 8.92, 28.11], [2.84, 2.74, 27.76]], "largest_force_eV_per_A": 0.068}, "run_times": ["structure search with the learned potential PET-MAD and D3 (248 atoms): 990 s on 16 vCPUs (AMD EPYC).", "r²SCAN+rVV10 potentials and edges of a bulk crystal in our DFT code, 2 runs (8 to 40 atoms): 3 to 16 s each on 16 vCPUs (AMD EPYC, Intel Xeon).", "HSE06 band edges of a bulk crystal in our DFT code (8 atoms): 8 s on 16 vCPUs (AMD EPYC).", "HSE06 band edges of a bulk crystal in our DFT code (40 atoms): 50 s on 60 vCPUs (AMD EPYC).", "r²SCAN+rVV10 relaxation of a slab in our DFT code, 7 runs (120 to 248 atoms): 112 to 3,184 s each on 16 vCPUs (AMD EPYC, Intel Xeon).", "r²SCAN+rVV10 single point of a slab in our DFT code, 7 runs (120 to 248 atoms): 67 to 684 s each on 16 vCPUs (AMD EPYC)."]}